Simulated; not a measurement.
{"material": "Fm-3m Co₂FeAl(110) on Fd-3m Mg₂GeO₄(110)", "family": "metals on semiconductors and insulators", "design": {"substrate": "Mg2GeO4", "film": "Co2FeAl", "fit": 1}, "method": "One abrupt interface between two stoichiometric slabs in vacuum, at 0 K, with the film strained to the substrate. Indices are on the axes of each space group's standard setting. Each crystal was relaxed beforehand in r²SCAN+rVV10 in VASP. The learned potential PET-MAD ranked its faces and endings, and with D3 chose the arrangement, and but for magnetic metals and some other magnets set the film's thinning and inner displacements and each slab's far face, which DFT holds as they are. r²SCAN+rVV10 in our DFT code (PAW, 480 eV, dipole correction) relaxed up to 6 Å on each side of the interface, and the same atoms of each slab alone, for up to three pairs of endings. The values are those of the pair with the highest work of separation less the cost of its two cuts, which is the potential's. That pair's bare substrate is then looked up in a table, made once beforehand, of the slabs that this library's calculations relaxed for the same cut of that face. The lowest in the same cell and on the same k-mesh is taken, unless one on another mesh, or in a smaller cell that tiles this one, is clearly lower. Any with more paired anions is passed over. The table's slab is run as it stands, in this cell and on this k-mesh, and here it's 0.20 J/m² lower than the search's own. So the work of separation, the substrate's bare levels and the dipole are that slab's. The bare film is the search's own, and may not be its lowest. The field that carries the joined cell's band edges to the interface is still fitted with the search's own slab. Band edges are those of the unstrained bulk crystals in HSE06, plus any spin–orbit shift, lined up by the atoms' potentials in each slab's middle, and followed to the interface along any field there. The spin–orbit shifts of Mg₂GeO₄ are from r²SCAN in VASP.", "check_against_measurements": {"summary": "The barriers were compared with published measurements on 249 pairs, whatever face was measured and with a pair's two barriers related by its measured gap, and were 0.45 eV off for electrons and 0.53 for holes (root mean square), with the largest misses on wide gaps. Their differences between two substrates under one metal beat predicting none, though for electrons only narrowly without the gaps of over 5 eV, but those between two metals on one substrate didn't: they were 0.44 eV off against 0.38, though 70% of those measured at 0.2 eV or more had the right sign. The works were compared with those of 62 pairs, mostly from liquid drops on ceramics or glass and then raised by 28% (the median by which the solid metals' calculated surface energies exceed their liquids' measured surface tensions), and were 0.76 J/m² too high on average, most of all on nitrides, SiC and diamond, and their differences were worse than predicting none (1.04 against 0.54 J/m²). The dipole is unchecked. Where two metals' barriers were calculated to differ by 0.65 eV or more, the measured difference was typically a third of that, so a ranking of metals is the calculation's, and may not hold in real contacts. The 25 electron barriers that were calculated at 0.6 eV or less, with 1.5 eV or more for holes, were 0.5 eV too low on average. About a fifth of the library was added after this comparison: most of its magnets, ordered alloys and semimetals, every crystal of over 24 atoms, and those with Pr, Nd or a noble gas. Eleven electron barriers with those metals, seven of them Cr's, were then 0.77 eV off, or 0.43 without Cr on BN, which was 2.2 eV too low. Three more were stopped unfinished.", "properties": {"electron barrier": {"bar": "missed, with an error in a change of substrate of 0.63 eV, against a bar of 0.40 and 1.31 for predicting no change", "least_change_taken_as_resolved": "0.65 eV"}, "hole barrier": {"bar": "missed, with an error in a change of substrate of 0.80 eV, against a bar of 0.40 and 1.71 for predicting no change", "least_change_taken_as_resolved": "0.8 eV"}}, "failed": {"a barrier's change between two metals on one substrate": "an error of 0.44 eV, against a bar of 0.40 and 0.38 for predicting no change", "work of separation": "an error in a change of 1.04 J/m², against a bar of 0.45 and 0.54 for predicting no change"}}, "known_limit": "Against measurements of liquid metals on crystals with a gap, this method's works of separation did worse than predicting no change. They are those of ideal, clean faces, and can be many times the measured ones, above all on diamond, SiC and nitrides. Our DFT code often warns that a k-mesh, which is shifted off Γ, lacks the crystal's symmetry. For 107 bulk crystals with that warning, the HSE06 gaps were within 0.1 eV of VASP's. Its effect on the slabs is untested.", "warnings": ["Nothing tests how far the two crystals would react in time, or whether this interface could be grown. Other faces, endings or oxygen contents can give very different values."], "caution": "Some of these results are doubtful; see the notes after them.", "substrate": {"formula": "Mg2GeO4", "space_group": "Fd-3m", "lattice_lengths_A": [8.221, 8.221, 8.221], "face": "(110)", "cells_in_the_ending": 1, "outer_planes_before_relaxing": "MgO₂, Mg₂Ge₂O₄ at 1.5 Å, Mg₂O₄ at 2.9 Å (the cut goes through a plane of Mg₂O₄, and leaves it partly filled, with MgO₂)", "on_the_relaxed_bare_face": "each element's outermost atom lies at a depth of 0.0 Å for Mg, 0.2 Å for O and 1.2 Å for Ge", "hse06_gap_eV": 5.25, "r2scan_rvv10_gap_without_spin_orbit_coupling_eV": 4.12, "spin_orbit_coupling_included": true, "bare_ionisation_energy_eV": 8.12, "bare_electron_affinity_eV": 2.87}, "film": {"formula": "Co2FeAl", "space_group": "Fm-3m", "lattice_lengths_A": [5.644, 5.644, 5.644], "face": "(110)", "cells_in_the_ending": 1, "outer_planes_before_relaxing": "Co₂FeAl, Co₂FeAl at 2.0 Å", "on_the_relaxed_bare_face": "each element's outermost atom lies at a depth of 0.0 Å for Al, 0.0 Å for Co and 0.1 Å for Fe", "note": "The lattice lengths are the unstrained crystal's, and the bare levels the strained film's.", "bare_work_function_eV": 4.79}, "fit": "2 cells of Co₂FeAl(110) on 1 of Mg₂GeO₄(110), with [001] along [1-10], in 47.8 Å² and 146 atoms; the film is strained by +3.0% and +3.0% in the plane and −3.3% along its normal", "values": {"electron_barrier_eV": 1.85, "hole_barrier_eV": 3.4, "work_of_separation_J_per_m2": 1.59, "shortest_distance_across_A": 1.83, "interface_dipole_eV": 0.07}, "standard_errors": {}, "definitions": {"electron_barrier_eV": "The substrate's conduction edge less the Fermi level.", "hole_barrier_eV": "The Fermi level less the substrate's valence edge.", "work_of_separation_J_per_m2": "The energy to part the interface into two relaxed slabs, with the film still strained.", "shortest_distance_across_A": "The shortest distance between an atom of the substrate and one of the film.", "interface_dipole_eV": "How far joining raises the film's levels against the substrate's, from where a common vacuum level puts them."}, "search": ["the learned potential PET-MAD, with D3's dispersion, relaxed 32 placings of 2 pairs of endings, and has a work of separation of 2.15 J/m² for this one, against its own bare slabs", "Mg₂GeO₄ ends, before relaxing and in one cell of its face, in MgO₂, Mg₂Ge₂O₄ at 1.5 Å, Mg₂O₄ at 2.9 Å (the cut goes through a plane of Mg₂O₄, and leaves it partly filled, with MgO₂)", "Co₂FeAl ends, before relaxing and in one cell of its face, in Co₂FeAl, Co₂FeAl at 2.0 Å", "the potential has no spin, and was given Ni in place of Co and Cr in place of Fe", "in the search, ferromagnetic Co₂FeAl kept its bulk's structure throughout"], "other_endings": ["with Mg₂GeO₄ ending in another arrangement of the same planes, the search's own cells rank 0.10 J/m² behind in the same DFT, and that pair was taken no further"], "bonding": "shortest distance across 1.83 Å (Fe–O, the film's atom first); contacts within 1.17 times their covalent radii and 0.7 Å of both atoms' shortest: Fe–O 4.2 per nm² at 1.83–1.88 Å, Co–Mg 4.2 per nm² at 2.63 Å", "structure": {"cell_A": [[5.813, 0.0, 0.0], [0.0, 8.221, 0.0], [0.0, 0.0, 44.8]], "symbols": "O Mg O Mg Mg Ge Ge O O O O O O Mg Mg O O Mg Mg Ge Ge O O O O O O Mg Mg O O Mg Mg Ge Ge O O O O O O Mg Mg O O Mg Mg Ge Ge O O O O O O Mg Mg O O Mg Mg Ge Ge O O O O O O Mg Mg O O Mg Mg Ge Ge O O O O O O Mg Mg O O Mg Mg Ge Ge O O O O O Mg O Co Co Fe Al Co Co Fe Al Co Co Fe Al Co Co Fe Al Co Co Fe Al Co Co Fe Al Co Co Fe Al Co Co Fe Al Co Co Fe Al Co Co Fe Al Co Co Fe Al Co Co Fe Al", "substrate_atoms": 98, "positions_from_the_learned_potential_A": [[2.91, 1.04, 6.55], [2.9, 7.4, 6.57], [2.9, 5.51, 6.63], [1.59, 5.01, 7.95], [4.22, 5.01, 7.95], [0.0, 8.01, 8.42], [2.9, 2.06, 7.93], [4.33, 3.07, 8.03], [4.4, 7.19, 7.95], [1.48, 3.07, 8.03], [1.41, 7.19, 7.95], [2.91, 5.16, 9.51], [5.81, 5.19, 9.35], [5.81, 3.1, 9.33], [2.91, 7.17, 9.46], [2.91, 0.98, 9.46], [5.81, 1.07, 9.54], [4.32, 1.07, 10.93], [1.49, 1.07, 10.93], [2.91, 4.1, 10.91], [5.81, 6.11, 10.9], [1.42, 7.19, 10.87], [1.44, 3.1, 10.92], [4.39, 7.2, 10.87], [4.37, 3.1, 10.92], [0.0, 1.03, 12.36], [2.91, 1.03, 12.36], [2.91, 7.19, 12.37], [5.81, 3.08, 12.37], [5.81, 5.14, 12.37], [2.91, 5.14, 12.37], [1.45, 5.14, 13.82], [4.36, 5.14, 13.82], [0.0, 0.0, 13.82], [2.91, 2.06, 13.82], [4.36, 3.08, 13.82], [4.36, 7.19, 13.82], [1.45, 3.08, 13.82], [1.46, 7.19, 13.82], [2.91, 5.14, 15.27], [5.81, 5.14, 15.27], [5.81, 3.08, 15.27], [2.91, 7.19, 15.27], [2.91, 1.03, 15.28], [5.81, 1.03, 15.28], [4.36, 1.03, 16.73], [1.45, 1.03, 16.73], [2.91, 4.11, 16.73], [0.0, 6.17, 16.73], [1.46, 7.2, 16.73], [1.45, 3.08, 16.73], [4.36, 7.2, 16.73], [4.36, 3.08, 16.73], [5.81, 1.03, 18.18], [2.91, 1.03, 18.18], [2.91, 7.19, 18.18], [0.0, 3.08, 18.18], [0.0, 5.14, 18.18], [2.91, 5.14, 18.18], [1.45, 5.14, 19.63], [4.36, 5.14, 19.63], [0.0, 0.0, 19.63], [2.91, 2.06, 19.63], [4.36, 3.08, 19.63], [4.36, 7.19, 19.63], [1.45, 3.08, 19.63], [1.46, 7.19, 19.63], [2.91, 5.14, 21.08], [0.0, 5.14, 21.08], [0.0, 3.08, 21.09], [2.91, 7.19, 21.09], [2.91, 1.03, 21.09], [0.0, 1.03, 21.09], [4.38, 1.02, 22.56], [1.44, 1.02, 22.56], [2.91, 4.08, 22.5], [5.81, 6.16, 22.55], [1.45, 7.19, 22.52], [1.45, 3.08, 22.55], [4.36, 7.19, 22.52], [4.36, 3.08, 22.55], [0.0, 1.02, 24.02], [2.91, 1.03, 24.0], [2.91, 7.18, 23.93], [0.0, 3.02, 24.11], [0.0, 5.12, 24.0], [2.91, 5.14, 23.93], [1.5, 5.12, 25.35], [4.32, 5.12, 25.35], [0.0, 0.1, 25.64], [2.91, 2.21, 25.35], [4.35, 3.16, 25.49], [4.4, 7.13, 25.41], [1.46, 3.16, 25.49], [1.42, 7.13, 25.41], [2.91, 5.31, 26.85], [2.91, 7.42, 26.58], [2.91, 1.16, 26.79], [1.45, 5.24, 38.25], [4.36, 5.24, 38.25], [5.81, 7.3, 38.25], [2.91, 7.3, 38.25], [4.36, 7.3, 36.32], [1.45, 7.3, 36.32], [2.91, 5.24, 36.32], [5.81, 5.24, 36.32], [1.45, 5.24, 34.4], [4.36, 5.24, 34.4], [5.81, 7.3, 34.4], [2.91, 7.3, 34.4], [4.36, 7.3, 32.47], [1.45, 7.3, 32.47], [2.91, 5.24, 32.47], [5.81, 5.24, 32.47], [1.45, 5.24, 30.54], [4.36, 5.24, 30.54], [5.81, 7.3, 30.54], [2.91, 7.3, 30.54], [4.36, 7.3, 28.61], [1.45, 7.3, 28.61], [2.91, 5.24, 28.61], [5.81, 5.24, 28.61], [1.45, 1.13, 38.25], [4.36, 1.13, 38.25], [5.81, 3.19, 38.25], [2.91, 3.19, 38.25], [4.36, 3.19, 36.32], [1.45, 3.19, 36.32], [2.91, 1.13, 36.32], [5.81, 1.13, 36.32], [1.45, 1.13, 34.4], [4.36, 1.13, 34.4], [5.81, 3.19, 34.4], [2.91, 3.19, 34.4], [4.36, 3.19, 32.47], [1.45, 3.19, 32.47], [2.91, 1.13, 32.47], [5.81, 1.13, 32.47], [1.45, 1.13, 30.54], [4.36, 1.13, 30.54], [5.81, 3.19, 30.54], [2.91, 3.19, 30.54], [4.36, 3.19, 28.61], [1.45, 3.19, 28.61], [2.91, 1.13, 28.61], [5.81, 1.13, 28.61]], "relaxed_positions_A": [[2.91, 1.04, 6.55], [2.9, 7.4, 6.57], [2.9, 5.51, 6.63], [1.59, 5.01, 7.95], [4.22, 5.01, 7.95], [0.0, 8.01, 8.42], [2.9, 2.06, 7.93], [4.33, 3.07, 8.03], [4.4, 7.19, 7.95], [1.48, 3.07, 8.03], [1.41, 7.19, 7.95], [2.91, 5.16, 9.51], [5.81, 5.19, 9.35], [5.81, 3.1, 9.33], [2.91, 7.17, 9.46], [2.91, 0.98, 9.46], [5.81, 1.07, 9.54], [4.32, 1.07, 10.93], [1.49, 1.07, 10.93], [2.91, 4.1, 10.91], [5.81, 6.11, 10.9], [1.42, 7.19, 10.87], [1.44, 3.1, 10.92], [4.39, 7.2, 10.87], [4.37, 3.1, 10.92], [0.0, 1.03, 12.36], [2.91, 1.03, 12.36], [2.91, 7.19, 12.37], [5.81, 3.08, 12.37], [5.81, 5.14, 12.37], [2.91, 5.14, 12.37], [1.45, 5.14, 13.82], [4.36, 5.14, 13.82], [0.0, 0.0, 13.82], [2.91, 2.06, 13.82], [4.36, 3.08, 13.82], [4.36, 7.19, 13.82], [1.45, 3.08, 13.82], [1.46, 7.19, 13.82], [2.91, 5.14, 15.27], [5.81, 5.14, 15.27], [5.81, 3.08, 15.27], [2.91, 7.19, 15.27], [2.91, 1.03, 15.28], [5.81, 1.03, 15.28], [4.36, 1.03, 16.73], [1.45, 1.03, 16.73], [2.91, 4.11, 16.73], [0.0, 6.17, 16.73], [1.46, 7.2, 16.73], [1.45, 3.08, 16.73], [4.36, 7.2, 16.73], [4.36, 3.08, 16.73], [5.81, 1.03, 18.18], [2.91, 1.03, 18.18], [2.91, 7.19, 18.18], [0.0, 3.08, 18.18], [0.0, 5.14, 18.18], [2.91, 5.14, 18.18], [1.45, 5.14, 19.63], [4.36, 5.14, 19.63], [0.0, 0.0, 19.63], [2.91, 2.06, 19.63], [4.36, 3.08, 19.63], [4.36, 7.19, 19.63], [1.45, 3.08, 19.63], [1.46, 7.19, 19.63], [2.91, 5.14, 21.08], [0.0, 5.14, 21.08], [0.0, 3.08, 21.09], [2.91, 7.19, 21.09], [2.91, 1.03, 21.09], [0.0, 1.03, 21.09], [4.38, 1.03, 22.56], [1.44, 1.03, 22.56], [2.91, 4.08, 22.5], [5.81, 6.16, 22.55], [1.45, 7.19, 22.53], [1.44, 3.08, 22.56], [4.37, 7.19, 22.53], [4.37, 3.08, 22.56], [-0.0, 1.02, 24.05], [2.91, 1.04, 23.98], [2.91, 7.19, 23.94], [-0.0, 3.03, 24.13], [0.0, 5.11, 24.01], [2.91, 5.14, 23.92], [1.51, 5.11, 25.34], [4.3, 5.11, 25.34], [-0.0, 0.06, 25.62], [2.91, 2.17, 25.36], [4.35, 3.14, 25.53], [4.4, 7.15, 25.41], [1.46, 3.14, 25.53], [1.41, 7.15, 25.41], [2.91, 5.32, 26.76], [2.91, 7.36, 26.65], [2.91, 1.09, 26.76], [1.45, 5.22, 38.34], [4.36, 5.22, 38.34], [5.81, 7.28, 38.34], [2.9, 7.28, 38.34], [4.36, 7.28, 36.41], [1.45, 7.28, 36.41], [2.9, 5.22, 36.41], [5.81, 5.22, 36.41], [1.45, 5.22, 34.48], [4.36, 5.22, 34.48], [5.81, 7.28, 34.48], [2.9, 7.28, 34.48], [4.35, 7.28, 32.54], [1.46, 7.28, 32.54], [2.9, 5.21, 32.54], [5.81, 5.22, 32.52], [1.49, 5.22, 30.57], [4.32, 5.22, 30.57], [5.81, 7.28, 30.64], [2.9, 7.29, 30.58], [4.51, 7.26, 28.73], [1.3, 7.26, 28.73], [2.9, 5.3, 28.59], [5.81, 5.16, 28.71], [1.45, 1.11, 38.34], [4.36, 1.11, 38.34], [5.81, 3.17, 38.34], [2.9, 3.17, 38.34], [4.36, 3.17, 36.41], [1.45, 3.17, 36.41], [2.9, 1.11, 36.41], [5.81, 1.11, 36.41], [1.45, 1.11, 34.48], [4.36, 1.11, 34.48], [5.81, 3.17, 34.48], [2.9, 3.17, 34.48], [4.36, 3.16, 32.48], [1.44, 3.16, 32.48], [2.9, 1.12, 32.5], [5.81, 1.12, 32.51], [1.44, 1.12, 30.49], [4.37, 1.12, 30.49], [5.81, 3.16, 30.47], [2.9, 3.17, 30.48], [4.33, 3.19, 28.41], [1.48, 3.19, 28.41], [2.9, 1.1, 28.64], [5.81, 1.16, 28.45]], "largest_force_eV_per_A": 0.074}, "notes_on_the_results": {"warnings": ["Mg₂GeO₄'s bare levels, and so the dipole, are those of its partly filled plane, and may be far from a real surface's. So may the line-up, where the crystals hardly bond.", "Alone, the slab of Mg₂GeO₄ has rearranged, moving an atom of O by 1.5 Å. Its bare levels are that slab's, and the work is measured against it.", "The method joins the film to the table's slab again only where under 0.5 J/m² of work is left, so this joined cell is the search's own, and may not be the lowest. A lower one would have a higher work, and could have another line-up and dipole.", "The comparison with measurements had each search's own bare slabs and joined cell, so it doesn't test a work that is found this way."]}, "run_times": ["structure search with the learned potential PET-MAD and D3 (146 atoms): 417 s on 16 vCPUs (AMD EPYC).", "r²SCAN+rVV10 potentials and edges of a bulk crystal in our DFT code (14 atoms): 4 s on 16 vCPUs (AMD EPYC).", "HSE06 band edges of a bulk crystal in our DFT code (14 atoms): 12 s on 16 vCPUs (AMD EPYC).", "r²SCAN+rVV10 relaxation of a slab in our DFT code, 5 runs (48 to 146 atoms): 61 to 1,988 s each on 16 vCPUs (AMD EPYC, Intel Xeon).", "r²SCAN+rVV10 single point of a slab in our DFT code, 2 runs (146 atoms): 495 to 514 s each on 60 vCPUs (AMD EPYC).", "r²SCAN+rVV10 single point of a slab in our DFT code, 3 runs (48 to 98 atoms): 78 to 142 s each on 16 vCPUs (AMD EPYC).", "r²SCAN+rVV10 single point of the table's slab in our DFT code (98 atoms): 143 s on 16 vCPUs (Intel Xeon).", "HSE06 band edges of Mg₂GeO₄, at listed points and over the zone, in our DFT code (14 atoms): 14 s on 16 vCPUs (AMD EPYC)."]}